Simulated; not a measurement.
{"material": "P6₃/mmc MoS₂(0001) on P2₁/m PbTi₃O₇(001)", "family": "junctions of semiconductors and insulators", "design": {"substrate": "PbTi3O7", "film": "MoS2", "fit": 1}, "method": "One abrupt interface between two stoichiometric slabs in vacuum, at 0 K, with the film strained to the substrate. Indices are on the axes of each space group's standard setting. Each crystal was relaxed beforehand in r²SCAN+rVV10 in VASP. The learned potential PET-MAD ranked its faces and endings, and with D3 chose the arrangement, and but for magnetic metals and some other magnets set the film's thinning and inner displacements and each slab's far face, which DFT holds as they are. r²SCAN+rVV10 in our DFT code (PAW, 480 eV, dipole correction) relaxed up to 6 Å on each side of the interface, and the same atoms of each slab alone, for up to three pairs of endings. The values are those of the pair with the highest work of separation less the cost of its two cuts, which is the potential's less what the bare slabs gain in DFT. Band edges are those of the unstrained bulk crystals in HSE06, plus any spin–orbit shift from r²SCAN in VASP, lined up by the atoms' potentials in each slab's middle, and followed to the interface along any field there.", "check_against_measurements": {"summary": "The valence offsets were compared with published measurements on 103 pairs, whatever face was measured, and the conduction offsets on 40, many of them derived from measured gaps. They were 0.91 and 0.93 eV off (root mean square). Half of the valence offsets were within 0.38 eV, but 19 missed by over 1 eV, and the worst by 3.9 eV. Sorted afterwards, those with a face that is said to be made neutral by a partly filled plane, or with a warning of a field, did no better than predicting no change, and those with a gap of over 6 eV were about 1.2 eV off. The work and the dipole are unchecked. About a fifth of the library was added after this comparison: most of its magnets, ordered alloys and semimetals, every crystal of over 24 atoms, and those with Pr, Nd or a noble gas.", "properties": {"valence offset": {"bar": "missed, with a mean error in a change of 0.92 eV, against a bar of 0.35 and 1.76 for predicting no change", "least_change_taken_as_resolved": "0.95 eV"}, "conduction offset": {"bar": "missed, with a mean error in a change of 0.70 eV, against a bar of 0.35 and 1.42 for predicting no change", "least_change_taken_as_resolved": "0.95 eV"}}}, "warnings": ["Nothing tests how far the two crystals would react in time, or whether this interface could be grown. Other faces, endings or oxygen contents can give very different values."], "substrate": {"formula": "PbTi3O7", "space_group": "P2_1/m", "lattice_lengths_A": [6.585, 3.808, 10.722], "face": "(001)", "cells_in_the_ending": 1, "outer_planes_before_relaxing": "O, TiO at 0.8 Å, O at 1.0 Å, Ti at 1.6 Å", "on_the_relaxed_bare_face": "each element's outermost atom lies at a depth of 0.0 Å for O, 0.7 Å for Ti and 5.8 Å for Pb", "hse06_gap_eV": 3.29, "r2scan_rvv10_gap_without_spin_orbit_coupling_eV": 2.32, "spin_orbit_coupling_included": true, "bare_ionisation_energy_eV": 7.18, "bare_electron_affinity_eV": 3.9}, "film": {"formula": "MoS2", "space_group": "P6_3/mmc", "lattice_lengths_A": [3.175, 3.175, 12.402], "face": "(0001)", "cells_in_the_ending": 1, "outer_planes_before_relaxing": "S, Mo at 1.6 Å", "on_the_relaxed_bare_face": "each element's outermost atom lies at a depth of 0.0 Å for S and 1.5 Å for Mo", "note": "The lattice lengths are the unstrained crystal's, and the bare levels the strained film's.", "hse06_gap_eV": 1.45, "r2scan_rvv10_gap_without_spin_orbit_coupling_eV": 1.01, "spin_orbit_coupling_included": true, "bare_ionisation_energy_eV": 5.91, "bare_electron_affinity_eV": 4.47}, "fit": "8 cells of MoS₂(0001) on 3 of PbTi₃O₇(001), with [11-20] along [100], in 75.2 Å² and 228 atoms; the film is strained by +3.9% and +3.7% in the plane and −1.5% along its normal", "values": {"valence_offset_eV": 1.13, "conduction_offset_eV": -0.71, "work_of_separation_J_per_m2": 0.3, "shortest_distance_across_A": 2.79, "interface_dipole_eV": -0.14, "alignment": "straddling (type I), with the lower conduction edge in MoS₂ and the higher valence edge in MoS₂"}, "standard_errors": {"work_of_separation_J_per_m2": 0.01, "valence_offset_eV": 0.41, "conduction_offset_eV": 0.41, "interface_dipole_eV": 0.13, "shortest_distance_across_A": 0.16}, "definitions": {"valence_offset_eV": "The film's valence edge less the substrate's.", "conduction_offset_eV": "The film's conduction edge less the substrate's.", "work_of_separation_J_per_m2": "The energy to part the interface into two relaxed slabs, with the film still strained.", "shortest_distance_across_A": "The shortest distance between an atom of the substrate and one of the film.", "interface_dipole_eV": "How far joining raises the film's levels against the substrate's, from where a common vacuum level puts them.", "standard_errors": "Rough allowances for tied endings, a field in a slab, charge in r²SCAN's bands or a semimetal's gap on the k-mesh. They aren't statistical, and leave out the method's own error."}, "search": ["the learned potential PET-MAD, with D3's dispersion, relaxed 32 placings of 2 pairs of endings, and has a work of separation of 0.39 J/m² for this one", "PbTi₃O₇ ends, before relaxing and in one cell of its face, in O, TiO at 0.8 Å, O at 1.0 Å, Ti at 1.6 Å", "MoS₂ ends, before relaxing and in one cell of its face, in S, Mo at 1.6 Å"], "other_endings": ["in the same DFT with PbTi₃O₇ ending in PbO, TiO at 0.9 Å, O at 1.3 Å, O₂ at 2.5 Å, which ranks 0.01 J/m² behind: valence offset +0.30 eV, conduction offset −1.54 eV, dipole +0.13 eV and work of separation 0.29 J/m², with a bare ionisation energy of 6.09 eV for PbTi₃O₇ and S–O nearest across (its joined cell's furthest atom, of Pb, moved 0.77 Å)", "another pair of endings ties with the first, in this ranking or in the potential's alone, so its values could have come first"], "bonding": "shortest distance across 2.79 Å (S–O, the film's atom first); contacts within 1.17 times their covalent radii and 0.7 Å of both atoms' shortest: none", "structure": {"cell_A": [[0.0, 6.585, 0.0], [-11.424, 0.0, 0.0], [0.0, 0.0, 57.6]], "symbols": "O Pb Ti O O O O Ti Pb O O Ti O O Ti O O Ti O O Ti O O Pb Ti O O O O Ti Pb O O Ti O O Ti O O Ti O O Ti O O Pb Ti O O O O Ti Pb O O Ti O O Ti O O Ti O O Ti O O Pb Ti O O O O Ti Pb O O Ti O O Ti O O Ti O O Ti O O Pb Ti O O O O Ti Pb O O Ti O O Ti O O Ti O O Ti O O Pb Ti O O O O Ti Pb O O Ti O O Ti O O Ti O O Ti O S Mo S S Mo S S Mo S S Mo S S Mo S S Mo S S Mo S S Mo S S Mo S S Mo S S Mo S S Mo S S Mo S S Mo S S Mo S S Mo S S Mo S S Mo S S Mo S S Mo S S Mo S S Mo S S Mo S S Mo S S Mo S S Mo S S Mo S S Mo S S Mo S S Mo S S Mo S S Mo S", "substrate_atoms": 132, "positions_from_the_learned_potential_A": [[-4.76, 1.17, 6.76], [-6.67, 2.67, 7.01], [-4.76, 6.39, 7.96], [-6.67, 6.57, 8.25], [-4.76, 4.56, 7.91], [-6.67, 2.52, 9.32], [-4.76, 0.56, 9.78], [-6.67, 0.78, 10.04], [-4.76, 3.82, 10.17], [-6.67, 5.47, 10.77], [-6.67, 1.13, 11.94], [-6.66, 5.73, 12.56], [-6.66, 3.81, 12.85], [-4.76, 5.81, 12.96], [-6.66, 2.18, 13.53], [-4.76, 1.92, 13.99], [-6.66, 0.09, 14.44], [-4.76, 6.42, 14.9], [-6.66, 2.79, 15.46], [-4.76, 4.78, 15.58], [-4.76, 2.87, 15.87], [-4.76, 0.89, 16.49], [-4.76, 3.15, 17.67], [-6.66, 4.88, 17.92], [-4.76, 1.28, 18.45], [-6.66, 1.48, 18.74], [-4.76, 6.07, 18.94], [-6.66, 4.05, 20.11], [-4.76, 2.05, 20.31], [-6.66, 2.26, 20.59], [-4.76, 5.24, 21.12], [-6.66, 0.38, 21.38], [-6.68, 2.6, 22.55], [-6.66, 0.64, 23.19], [-6.69, 5.3, 23.37], [-4.77, 0.67, 23.65], [-6.68, 3.7, 24.07], [-4.77, 3.56, 24.48], [-6.66, 1.53, 25.08], [-4.76, 1.22, 25.64], [-6.67, 4.3, 25.98], [-4.76, 6.24, 26.44], [-4.77, 4.28, 26.25], [-4.72, 2.6, 26.93], [-0.95, 1.17, 6.76], [-2.86, 2.67, 7.01], [-0.96, 6.39, 7.96], [-2.86, 6.57, 8.25], [-0.95, 4.56, 7.91], [-2.86, 2.52, 9.32], [-0.96, 0.56, 9.78], [-2.86, 0.78, 10.04], [-0.95, 3.82, 10.17], [-2.86, 5.47, 10.77], [-2.86, 1.13, 11.94], [-2.86, 5.73, 12.56], [-2.86, 3.81, 12.85], [-0.95, 5.81, 12.96], [-2.86, 2.18, 13.53], [-0.95, 1.92, 13.99], [-2.86, 0.09, 14.44], [-0.95, 6.42, 14.9], [-2.86, 2.79, 15.46], [-0.95, 4.78, 15.58], [-0.95, 2.87, 15.87], [-0.95, 0.89, 16.49], [-0.95, 3.15, 17.67], [-2.86, 4.88, 17.92], [-0.95, 1.28, 18.45], [-2.86, 1.48, 18.74], [-0.95, 6.07, 18.94], [-2.86, 4.05, 20.11], [-0.95, 2.05, 20.31], [-2.86, 2.26, 20.59], [-0.95, 5.24, 21.12], [-2.86, 0.38, 21.38], [-2.87, 2.6, 22.54], [-2.85, 0.64, 23.19], [-2.87, 5.3, 23.34], [-0.96, 0.67, 23.64], [-2.87, 3.71, 24.05], [-0.96, 3.57, 24.46], [-2.87, 1.56, 25.05], [-0.96, 1.23, 25.62], [-2.87, 4.36, 25.92], [-0.97, 6.25, 26.42], [-0.98, 4.29, 26.23], [-1.03, 2.61, 26.91], [-8.57, 1.17, 6.76], [-10.48, 2.67, 7.01], [-8.57, 6.39, 7.96], [-10.48, 6.57, 8.25], [-8.57, 4.56, 7.91], [-10.48, 2.52, 9.32], [-8.57, 0.56, 9.78], [-10.47, 0.78, 10.04], [-8.57, 3.82, 10.17], [-10.48, 5.47, 10.77], [-10.47, 1.13, 11.94], [-10.47, 5.73, 12.56], [-10.47, 3.81, 12.85], [-8.57, 5.81, 12.96], [-10.47, 2.18, 13.53], [-8.57, 1.92, 13.99], [-10.47, 0.09, 14.44], [-8.57, 6.42, 14.9], [-10.47, 2.79, 15.46], [-8.57, 4.78, 15.58], [-8.57, 2.87, 15.87], [-8.57, 0.89, 16.49], [-8.57, 3.15, 17.67], [-10.47, 4.88, 17.92], [-8.57, 1.28, 18.45], [-10.47, 1.48, 18.74], [-8.57, 6.07, 18.94], [-10.47, 4.05, 20.11], [-8.57, 2.05, 20.31], [-10.47, 2.26, 20.59], [-8.57, 5.24, 21.12], [-10.47, 0.38, 21.38], [-10.47, 2.61, 22.55], [-10.46, 0.64, 23.19], [-10.46, 5.31, 23.38], [-8.57, 0.67, 23.65], [-10.47, 3.7, 24.07], [-8.57, 3.54, 24.51], [-10.48, 1.54, 25.08], [-8.57, 1.18, 25.64], [-10.48, 4.3, 25.98], [-8.57, 6.19, 26.44], [-8.59, 4.22, 26.3], [-8.56, 2.53, 26.95], [-6.97, 4.03, 50.84], [-6.02, 2.38, 49.32], [-6.97, 4.03, 47.8], [-6.02, 2.38, 44.76], [-6.97, 4.03, 43.24], [-6.02, 2.38, 41.72], [-6.97, 4.03, 38.65], [-6.02, 2.38, 37.13], [-6.97, 4.03, 35.61], [-5.98, 2.38, 32.58], [-6.94, 4.02, 31.06], [-6.01, 2.37, 29.54], [-4.12, 2.38, 50.84], [-3.16, 0.74, 49.32], [-4.12, 2.38, 47.8], [-3.17, 0.73, 44.76], [-4.12, 2.38, 43.24], [-3.17, 0.73, 41.72], [-4.12, 2.38, 38.65], [-3.17, 0.73, 37.13], [-4.12, 2.38, 35.61], [-3.14, 0.73, 32.56], [-4.09, 2.37, 31.04], [-3.13, 0.74, 29.51], [-6.97, 0.74, 50.84], [-6.02, 5.68, 49.32], [-6.97, 0.74, 47.8], [-6.02, 5.67, 44.76], [-6.97, 0.73, 43.24], [-6.02, 5.67, 41.72], [-6.97, 0.73, 38.65], [-6.02, 5.67, 37.13], [-6.97, 0.73, 35.61], [-5.97, 5.67, 32.57], [-6.95, 0.73, 31.06], [-6.0, 5.66, 29.52], [-4.12, 5.67, 50.84], [-3.16, 4.03, 49.32], [-4.12, 5.68, 47.8], [-3.17, 4.02, 44.76], [-4.12, 5.67, 43.24], [-3.17, 4.03, 41.72], [-4.12, 5.67, 38.65], [-3.17, 4.03, 37.13], [-4.12, 5.67, 35.61], [-3.14, 4.03, 32.56], [-4.08, 5.67, 31.03], [-3.13, 4.02, 29.52], [-1.26, 4.03, 50.84], [-0.31, 2.38, 49.32], [-1.26, 4.03, 47.8], [-0.31, 2.38, 44.76], [-1.26, 4.03, 43.24], [-0.31, 2.38, 41.72], [-1.26, 4.03, 38.65], [-0.31, 2.38, 37.13], [-1.26, 4.03, 35.61], [-0.29, 2.38, 32.59], [-1.22, 4.02, 31.05], [-0.25, 2.36, 29.56], [-9.83, 2.38, 50.84], [-8.88, 0.74, 49.32], [-9.83, 2.38, 47.8], [-8.88, 0.73, 44.76], [-9.83, 2.38, 43.24], [-8.88, 0.73, 41.72], [-9.83, 2.38, 38.65], [-8.88, 0.73, 37.13], [-9.83, 2.38, 35.61], [-8.84, 0.74, 32.6], [-9.79, 2.38, 31.07], [-8.85, 0.74, 29.55], [-1.26, 0.74, 50.84], [-0.31, 5.68, 49.32], [-1.26, 0.74, 47.8], [-0.31, 5.67, 44.76], [-1.26, 0.73, 43.24], [-0.31, 5.67, 41.72], [-1.26, 0.73, 38.65], [-0.31, 5.67, 37.13], [-1.26, 0.73, 35.61], [-0.29, 5.67, 32.58], [-1.23, 0.73, 31.05], [-0.27, 5.66, 29.53], [-9.83, 5.67, 50.84], [-8.88, 4.03, 49.32], [-9.83, 5.68, 47.8], [-8.88, 4.02, 44.76], [-9.83, 5.67, 43.24], [-8.88, 4.03, 41.72], [-9.83, 5.67, 38.65], [-8.88, 4.03, 37.13], [-9.83, 5.67, 35.61], [-8.84, 4.03, 32.58], [-9.8, 5.68, 31.07], [-8.85, 4.05, 29.55]], "relaxed_positions_A": [[-4.76, 1.17, 6.76], [-6.67, 2.67, 7.01], [-4.76, 6.39, 7.96], [-6.67, 6.57, 8.25], [-4.76, 4.56, 7.91], [-6.67, 2.52, 9.32], [-4.76, 0.56, 9.78], [-6.67, 0.78, 10.04], [-4.76, 3.82, 10.17], [-6.67, 5.47, 10.77], [-6.67, 1.13, 11.94], [-6.66, 5.73, 12.56], [-6.66, 3.81, 12.85], [-4.76, 5.81, 12.96], [-6.66, 2.18, 13.53], [-4.76, 1.92, 13.99], [-6.66, 0.09, 14.44], [-4.76, 6.42, 14.9], [-6.66, 2.79, 15.46], [-4.76, 4.78, 15.58], [-4.76, 2.87, 15.87], [-4.76, 0.89, 16.49], [-4.76, 3.15, 17.67], [-6.66, 4.88, 17.92], [-4.76, 1.28, 18.45], [-6.66, 1.48, 18.74], [-4.76, 6.07, 18.94], [-6.66, 4.05, 20.11], [-4.76, 2.05, 20.31], [-6.66, 2.26, 20.59], [-4.76, 5.24, 21.12], [-6.66, 0.38, 21.38], [-6.67, 2.61, 22.55], [-6.66, 0.66, 23.2], [-6.68, 5.31, 23.38], [-4.77, 0.68, 23.65], [-6.68, 3.71, 24.08], [-4.77, 3.57, 24.48], [-6.66, 1.54, 25.08], [-4.76, 1.22, 25.64], [-6.67, 4.3, 25.99], [-4.76, 6.24, 26.44], [-4.76, 4.27, 26.26], [-4.72, 2.59, 26.93], [-0.95, 1.17, 6.76], [-2.86, 2.67, 7.01], [-0.96, 6.39, 7.96], [-2.86, 6.57, 8.25], [-0.95, 4.56, 7.91], [-2.86, 2.52, 9.32], [-0.96, 0.56, 9.78], [-2.86, 0.78, 10.04], [-0.95, 3.82, 10.17], [-2.86, 5.47, 10.77], [-2.86, 1.13, 11.94], [-2.86, 5.73, 12.56], [-2.86, 3.81, 12.85], [-0.95, 5.81, 12.96], [-2.86, 2.18, 13.53], [-0.95, 1.92, 13.99], [-2.86, 0.09, 14.44], [-0.95, 6.42, 14.9], [-2.86, 2.79, 15.46], [-0.95, 4.78, 15.58], [-0.95, 2.87, 15.87], [-0.95, 0.89, 16.49], [-0.95, 3.15, 17.67], [-2.86, 4.88, 17.92], [-0.95, 1.28, 18.45], [-2.86, 1.48, 18.74], [-0.95, 6.07, 18.94], [-2.86, 4.05, 20.11], [-0.95, 2.05, 20.31], [-2.86, 2.26, 20.59], [-0.95, 5.24, 21.12], [-2.86, 0.38, 21.38], [-2.86, 2.61, 22.54], [-2.86, 0.66, 23.19], [-2.87, 5.31, 23.34], [-0.96, 0.68, 23.64], [-2.87, 3.71, 24.05], [-0.95, 3.58, 24.47], [-2.86, 1.57, 25.05], [-0.97, 1.23, 25.62], [-2.86, 4.35, 25.93], [-0.97, 6.25, 26.42], [-0.97, 4.29, 26.24], [-1.02, 2.61, 26.91], [-8.57, 1.17, 6.76], [-10.48, 2.67, 7.01], [-8.57, 6.39, 7.96], [-10.48, 6.57, 8.25], [-8.57, 4.56, 7.91], [-10.48, 2.52, 9.32], [-8.57, 0.56, 9.78], [-10.47, 0.78, 10.04], [-8.57, 3.82, 10.17], [-10.48, 5.47, 10.77], [-10.47, 1.13, 11.94], [-10.47, 5.73, 12.56], [-10.47, 3.81, 12.85], [-8.57, 5.81, 12.96], [-10.47, 2.18, 13.53], [-8.57, 1.92, 13.99], [-10.47, 0.09, 14.44], [-8.57, 6.42, 14.9], [-10.47, 2.79, 15.46], [-8.57, 4.78, 15.58], [-8.57, 2.87, 15.87], [-8.57, 0.89, 16.49], [-8.57, 3.15, 17.67], [-10.47, 4.88, 17.92], [-8.57, 1.28, 18.45], [-10.47, 1.48, 18.74], [-8.57, 6.07, 18.94], [-10.47, 4.05, 20.11], [-8.57, 2.05, 20.31], [-10.47, 2.26, 20.59], [-8.57, 5.24, 21.12], [-10.47, 0.38, 21.38], [-10.46, 2.61, 22.55], [-10.47, 0.66, 23.2], [-10.46, 5.31, 23.38], [-8.57, 0.68, 23.65], [-10.46, 3.71, 24.07], [-8.57, 3.55, 24.52], [-10.48, 1.55, 25.07], [-8.57, 1.18, 25.65], [-10.48, 4.3, 25.99], [-8.57, 6.2, 26.44], [-8.58, 4.22, 26.32], [-8.56, 2.52, 26.95], [-6.94, 4.03, 50.91], [-5.99, 2.38, 49.38], [-6.94, 4.03, 47.86], [-5.99, 2.38, 44.82], [-6.94, 4.02, 43.3], [-5.99, 2.38, 41.78], [-6.94, 4.02, 38.72], [-5.99, 2.38, 37.19], [-6.94, 4.02, 35.67], [-5.98, 2.37, 32.58], [-6.94, 4.02, 31.06], [-6.01, 2.37, 29.55], [-4.09, 2.38, 50.91], [-3.13, 0.73, 49.38], [-4.08, 2.38, 47.86], [-3.14, 0.73, 44.82], [-4.09, 2.38, 43.3], [-3.14, 0.73, 41.78], [-4.09, 2.38, 38.72], [-3.13, 0.73, 37.19], [-4.09, 2.38, 35.67], [-3.14, 0.73, 32.57], [-4.09, 2.37, 31.04], [-3.12, 0.73, 29.52], [-6.94, 0.73, 50.91], [-5.99, 5.67, 49.38], [-6.94, 0.73, 47.86], [-5.99, 5.67, 44.82], [-6.94, 0.73, 43.3], [-5.99, 5.67, 41.78], [-6.94, 0.73, 38.72], [-5.99, 5.67, 37.19], [-6.94, 0.73, 35.67], [-5.97, 5.67, 32.57], [-6.95, 0.73, 31.07], [-5.99, 5.66, 29.53], [-4.09, 5.67, 50.91], [-3.13, 4.03, 49.38], [-4.08, 5.67, 47.86], [-3.14, 4.02, 44.82], [-4.09, 5.67, 43.3], [-3.14, 4.02, 41.78], [-4.09, 5.67, 38.72], [-3.13, 4.02, 37.19], [-4.09, 5.67, 35.67], [-3.14, 4.02, 32.56], [-4.08, 5.67, 31.04], [-3.13, 4.02, 29.52], [-1.23, 4.03, 50.91], [-0.28, 2.38, 49.38], [-1.23, 4.03, 47.86], [-0.28, 2.38, 44.82], [-1.23, 4.02, 43.3], [-0.28, 2.38, 41.78], [-1.23, 4.02, 38.72], [-0.28, 2.38, 37.19], [-1.23, 4.02, 35.67], [-0.28, 2.37, 32.59], [-1.22, 4.01, 31.06], [-0.24, 2.36, 29.58], [-9.8, 2.38, 50.91], [-8.85, 0.73, 49.38], [-9.8, 2.38, 47.86], [-8.85, 0.73, 44.82], [-9.8, 2.38, 43.3], [-8.85, 0.73, 41.78], [-9.8, 2.38, 38.72], [-8.85, 0.73, 37.19], [-9.8, 2.38, 35.67], [-8.84, 0.74, 32.6], [-9.79, 2.38, 31.08], [-8.85, 0.74, 29.56], [-1.23, 0.73, 50.91], [-0.28, 5.67, 49.38], [-1.23, 0.73, 47.86], [-0.28, 5.67, 44.82], [-1.23, 0.73, 43.3], [-0.28, 5.67, 41.78], [-1.23, 0.73, 38.72], [-0.28, 5.67, 37.19], [-1.23, 0.73, 35.67], [-0.29, 5.66, 32.58], [-1.23, 0.73, 31.06], [-0.27, 5.66, 29.54], [-9.8, 5.67, 50.91], [-8.85, 4.03, 49.38], [-9.8, 5.67, 47.86], [-8.85, 4.02, 44.82], [-9.8, 5.67, 43.3], [-8.85, 4.02, 41.78], [-9.8, 5.67, 38.72], [-8.85, 4.02, 37.19], [-9.8, 5.67, 35.67], [-8.83, 4.03, 32.59], [-9.8, 5.68, 31.08], [-8.85, 4.05, 29.55]], "largest_force_eV_per_A": 0.048}, "run_times": ["structure search with the learned potential PET-MAD and D3 (228 atoms): 372 s on 16 vCPUs (Intel Xeon).", "r²SCAN+rVV10 potentials and edges of a bulk crystal in our DFT code, 2 runs (6 to 22 atoms): 5 to 18 s each on 16 vCPUs (AMD EPYC, Intel Xeon).", "HSE06 band edges of a bulk crystal in our DFT code (22 atoms): 10 s on 60 vCPUs (AMD EPYC).", "HSE06 band edges of a bulk crystal in our DFT code (6 atoms): 6 s on 16 vCPUs (AMD EPYC).", "r²SCAN+rVV10 relaxation of a slab in our DFT code, 5 runs (96 to 228 atoms): 114 to 2,356 s each on 16 vCPUs (AMD EPYC, Intel Xeon).", "r²SCAN+rVV10 single point of a slab in our DFT code, 5 runs (96 to 228 atoms): 63 to 699 s each on 16 vCPUs (AMD EPYC, Intel Xeon)."]}